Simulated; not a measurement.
{"series": "Adsorption of the hydrogen halides on Si(100)-(2×1), with one H on each dimer atom, beyond DFT", "what_changes": "the halogen", "about": "These values are gathered from the members' own records, and the series may have further members that aren't given here. A pair of members is compared in the methods that have both. The methods disagree on it if two put it in opposite orders, each by more than any stated margin, and it's otherwise too close to tell if one is within that margin. Signs are counted likewise. A percentage is null where the mean size is within the margin. Agreement between methods doesn't show that they're right.", "quantities": [{"quantity": "adsorption energy, in eV", "methods_and_checks": ["Plane-wave PAW DFT, with one adsorbate in a periodic slab's cell. A learned potential proposed the poses, r²SCAN+rVV10 relaxed the best, and the other functionals took its lowest structure, which they relaxed again on metals and left as it was elsewhere, so another form may be lower in them. Each value is for the lowest structure found in which the adsorbate stays whole, counted from the clean slab and the free adsorbate, and is negative for binding. A member that reacted in every start, or in effect in its lowest structure, is missing. Reactions weren't searched for and no barrier was calculated, so a member with no remark on a lower product may be only metastable too. Members can also differ in their cell, as each one's coverage shows, and unlike surfaces in their slab's thickness and in how fully they're ended. The methods beyond DFT are single points on r²SCAN+rVV10's structures. The RPA takes the whole slab and PBEsol's orbitals, and rSE adds renormalised single excitations. A CCSD(T)-corrected value is RPA+rSE's on the slab, or failing that r²SCAN+rVV10's, plus CCSD(T)'s difference from it on a capped cluster."], "members": [{"member": "HF", "note": "0.8 per nm²; no bond to the surface; in r²SCAN+rVV10 its class is unchecked against measurements; in CCSD(T) its class is unchecked against measurements", "CCSD(T)-corrected": -0.16, "RPA+rSE": -0.21, "RPA": -0.1, "r²SCAN+rVV10": -0.23, "rev-vdW-DF2": -0.19, "RPBE-D3": -0.15, "HSE06-D3": -0.18, "ωB97M-V": -0.21}, {"member": "HCl", "note": "0.8 per nm²; no bond to the surface; in r²SCAN+rVV10 its class is unchecked against measurements; in CCSD(T) its class is unchecked against measurements", "CCSD(T)-corrected": -0.17, "RPA+rSE": -0.17, "RPA": -0.11, "r²SCAN+rVV10": -0.17, "rev-vdW-DF2": -0.17, "RPBE-D3": -0.16, "HSE06-D3": -0.22, "ωB97M-V": -0.19}, {"member": "HBr", "note": "0.8 per nm²; no bond to the surface; in r²SCAN+rVV10 its class is unchecked against measurements; in CCSD(T) its class is unchecked against measurements", "CCSD(T)-corrected": -0.18, "RPA+rSE": -0.17, "RPA": -0.11, "r²SCAN+rVV10": -0.17, "rev-vdW-DF2": -0.17, "RPBE-D3": -0.17, "HSE06-D3": -0.26, "ωB97M-V": -0.19}], "agreement": {"margin": 0.05, "all methods": {"on_each_member's_sign": {"agree": 3, "disagree": 0}, "on_each_pair's_order": {"agree": 0, "disagree": 1, "too_close_to_tell": 2}}, "RPA+rSE against CCSD(T)-corrected": {"on_each_member's_sign": {"agree": 3, "disagree": 0}, "on_each_pair's_order": {"agree": 0, "disagree": 0, "too_close_to_tell": 3}, "mean_difference": -0.0133, "mean_absolute_difference_as_percent_of_the_mean_size": 11.8, "mean_absolute_difference_in_changes_between_members_as_percent_of_their_mean_size": null}, "RPA against CCSD(T)-corrected": {"on_each_member's_sign": {"agree": 3, "disagree": 0}, "on_each_pair's_order": {"agree": 0, "disagree": 0, "too_close_to_tell": 3}, "mean_difference": 0.0633, "mean_absolute_difference_as_percent_of_the_mean_size": 37.3, "mean_absolute_difference_in_changes_between_members_as_percent_of_their_mean_size": null}, "r²SCAN+rVV10 against CCSD(T)-corrected": {"on_each_member's_sign": {"agree": 3, "disagree": 0}, "on_each_pair's_order": {"agree": 0, "disagree": 0, "too_close_to_tell": 3}, "mean_difference": -0.02, "mean_absolute_difference_as_percent_of_the_mean_size": 15.7, "mean_absolute_difference_in_changes_between_members_as_percent_of_their_mean_size": null}, "rev-vdW-DF2 against CCSD(T)-corrected": {"on_each_member's_sign": {"agree": 3, "disagree": 0}, "on_each_pair's_order": {"agree": 0, "disagree": 0, "too_close_to_tell": 3}, "mean_difference": -0.00667, "mean_absolute_difference_as_percent_of_the_mean_size": 7.8, "mean_absolute_difference_in_changes_between_members_as_percent_of_their_mean_size": null}, "RPBE-D3 against CCSD(T)-corrected": {"on_each_member's_sign": {"agree": 3, "disagree": 0}, "on_each_pair's_order": {"agree": 0, "disagree": 0, "too_close_to_tell": 3}, "mean_difference": 0.01, "mean_absolute_difference_as_percent_of_the_mean_size": 5.9, "mean_absolute_difference_in_changes_between_members_as_percent_of_their_mean_size": null}, "HSE06-D3 against CCSD(T)-corrected": {"on_each_member's_sign": {"agree": 3, "disagree": 0}, "on_each_pair's_order": {"agree": 0, "disagree": 0, "too_close_to_tell": 3}, "mean_difference": -0.05, "mean_absolute_difference_as_percent_of_the_mean_size": 29.4, "mean_absolute_difference_in_changes_between_members_as_percent_of_their_mean_size": null}, "ωB97M-V against CCSD(T)-corrected": {"on_each_member's_sign": {"agree": 3, "disagree": 0}, "on_each_pair's_order": {"agree": 0, "disagree": 0, "too_close_to_tell": 3}, "mean_difference": -0.0267, "mean_absolute_difference_as_percent_of_the_mean_size": 15.7, "mean_absolute_difference_in_changes_between_members_as_percent_of_their_mean_size": null}}}]}